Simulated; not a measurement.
{"material": "Fm-3m ZrN(100) on Cmce Ta₃I₇(001)", "family": "metals on semiconductors and insulators", "design": {"substrate": "Ta3I7", "film": "ZrN", "fit": 1}, "method": "One abrupt interface between two stoichiometric slabs in vacuum, at 0 K, with the film strained to the substrate. Indices are on the axes of each space group's standard setting. Each crystal was relaxed beforehand in r²SCAN+rVV10 in VASP. The learned potential PET-MAD ranked its faces and endings, and with D3 chose the arrangement, and but for magnetic metals and some other magnets set the film's thinning and inner displacements and each slab's far face, which DFT holds as they are. r²SCAN+rVV10 in our DFT code (PAW, 480 eV, dipole correction) relaxed up to 6 Å on each side of the interface, and the same atoms of each slab alone, for up to three pairs of endings. The values are those of the pair with the highest work of separation less the cost of its two cuts, which is the potential's less what the bare slabs gain in DFT. Band edges are those of the unstrained bulk crystals in HSE06, plus any spin–orbit shift from r²SCAN in VASP, lined up by the atoms' potentials in each slab's middle, and followed to the interface along any field there.", "check_against_measurements": {"summary": "The barriers were compared with published measurements on 249 pairs, whatever face was measured and with a pair's two barriers related by its measured gap, and were 0.45 eV off for electrons and 0.53 for holes (root mean square), with the largest misses on wide gaps. Their differences between two substrates under one metal beat predicting none, though for electrons only narrowly without the gaps of over 5 eV, but those between two metals on one substrate didn't: they were 0.44 eV off against 0.38, though 70% of those measured at 0.2 eV or more had the right sign. The works were compared with those of 62 pairs, mostly from liquid drops on ceramics or glass and then raised by 28% (the median by which the solid metals' calculated surface energies exceed their liquids' measured surface tensions), and were 0.76 J/m² too high on average, most of all on nitrides, SiC and diamond, and their differences were worse than predicting none (1.04 against 0.54 J/m²). The dipole is unchecked. Where two metals' barriers were calculated to differ by 0.65 eV or more, the measured difference was typically a third of that, so a ranking of metals is the calculation's, and may not hold in real contacts. The 25 electron barriers that were calculated at 0.6 eV or less, with 1.5 eV or more for holes, were 0.5 eV too low on average. About a fifth of the library was added after this comparison: most of its magnets, ordered alloys and semimetals, every crystal of over 24 atoms, and those with Pr, Nd or a noble gas. Eleven electron barriers with those metals, seven of them Cr's, were then 0.77 eV off, or 0.43 without Cr on BN, which was 2.2 eV too low. Three more were stopped unfinished.", "properties": {"electron barrier": {"bar": "missed, with an error in a change of substrate of 0.63 eV, against a bar of 0.40 and 1.31 for predicting no change", "least_change_taken_as_resolved": "0.65 eV"}, "hole barrier": {"bar": "missed, with an error in a change of substrate of 0.80 eV, against a bar of 0.40 and 1.71 for predicting no change", "least_change_taken_as_resolved": "0.8 eV"}}, "failed": {"a barrier's change between two metals on one substrate": "an error of 0.44 eV, against a bar of 0.40 and 0.38 for predicting no change", "work of separation": "an error in a change of 1.04 J/m², against a bar of 0.45 and 0.54 for predicting no change"}}, "known_limit": "Against measurements of liquid metals on crystals with a gap, this method's works of separation did worse than predicting no change. They are those of ideal, clean faces, and can be many times the measured ones, above all on diamond, SiC and nitrides.", "warnings": ["Only those faces of Ta₃I₇ that have small cells were tried, so it may have one of lower energy.", "Nothing tests how far the two crystals would react in time, or whether this interface could be grown. Other faces, endings or oxygen contents can give very different values."], "caution": "Some of these results are doubtful; see the notes after them.", "substrate": {"formula": "Ta3I7", "space_group": "Cmce", "lattice_lengths_A": [15.132, 14.595, 12.597], "face": "(001)", "cells_in_the_ending": 1, "outer_planes_before_relaxing": "I₂, I₂ at 0.3 Å, Ta₂ at 2.0 Å, Ta at 2.4 Å (the cut goes through a plane of I₅, and leaves it partly filled, with I₂)", "on_the_relaxed_bare_face": "each element's outermost atom lies at a depth of 0.0 Å for I and 2.0 Å for Ta", "hse06_gap_eV": 1.24, "r2scan_rvv10_gap_without_spin_orbit_coupling_eV": 0.93, "spin_orbit_coupling_included": true, "bare_ionisation_energy_eV": 5.57, "bare_electron_affinity_eV": 4.32}, "film": {"formula": "ZrN", "space_group": "Fm-3m", "lattice_lengths_A": [4.58, 4.58, 4.58], "face": "(100)", "cells_in_the_ending": 1, "outer_planes_before_relaxing": "ZrN, ZrN at 2.3 Å", "on_the_relaxed_bare_face": "each element's outermost atom lies at a depth of 0.0 Å for N and 0.2 Å for Zr", "note": "The lattice lengths are the unstrained crystal's, and the bare levels the strained film's.", "bare_work_function_eV": 2.27}, "fit": "10 cells of ZrN(100) on 1 of Ta₃I₇(001), with [01-2] along [1-10], in 110.4 Å² and 200 atoms; the film is strained by +4.5% and +0.8% in the plane and −0.7% along its normal", "values": {"electron_barrier_eV": 0.59, "hole_barrier_eV": 0.65, "work_of_separation_J_per_m2": 0.68, "shortest_distance_across_A": 3.02, "interface_dipole_eV": -2.65}, "standard_errors": {}, "definitions": {"electron_barrier_eV": "The substrate's conduction edge less the Fermi level.", "hole_barrier_eV": "The Fermi level less the substrate's valence edge.", "work_of_separation_J_per_m2": "The energy to part the interface into two relaxed slabs, with the film still strained.", "shortest_distance_across_A": "The shortest distance between an atom of the substrate and one of the film.", "interface_dipole_eV": "How far joining raises the film's levels against the substrate's, from where a common vacuum level puts them."}, "search": ["the learned potential PET-MAD, with D3's dispersion, relaxed 32 placings, and has a work of separation of 0.67 J/m² for this one", "Ta₃I₇ ends, before relaxing and in one cell of its face, in I₂, I₂ at 0.3 Å, Ta₂ at 2.0 Å, Ta at 2.4 Å (the cut goes through a plane of I₅, and leaves it partly filled, with I₂)", "ZrN ends, before relaxing and in one cell of its face, in ZrN, ZrN at 2.3 Å"], "other_endings": [], "bonding": "shortest distance across 3.02 Å (Zr–I, the film's atom first); contacts within 1.17 times their covalent radii and 0.7 Å of both atoms' shortest: Zr–I 5.4 per nm² at 3.02–3.52 Å", "structure": {"cell_A": [[10.512, 0.0, 0.0], [0.38, 10.505, 0.0], [0.0, 0.0, 53.76]], "symbols": "I I I I Ta Ta Ta I I I I I I Ta Ta Ta I I I I I I I I Ta Ta Ta I I I I I I Ta Ta Ta I I I I I I I I Ta Ta Ta I I I I I I Ta Ta Ta I I I I I I I I Ta Ta Ta I I I I I I Ta Ta Ta I I I I Zr N Zr N Zr N Zr N Zr N Zr N Zr N Zr N Zr N Zr N Zr N Zr N Zr N Zr N Zr N Zr N Zr N Zr N Zr N Zr N Zr N Zr N Zr N Zr N Zr N Zr N Zr N Zr N Zr N Zr N Zr N Zr N Zr N Zr N Zr N Zr N Zr N Zr N Zr N Zr N Zr N Zr N Zr N Zr N Zr N Zr N Zr N Zr N Zr N Zr N Zr N Zr N Zr N Zr N Zr N Zr N Zr N Zr N Zr N Zr N", "substrate_atoms": 80, "positions_from_the_learned_potential_A": [[1.86, 9.15, 7.0], [9.62, 6.6, 7.19], [0.45, 2.34, 7.32], [8.55, 10.26, 7.32], [10.33, 8.82, 8.99], [1.57, 0.48, 9.09], [9.44, 1.11, 9.43], [1.39, 6.82, 10.18], [4.07, 9.45, 10.09], [8.09, 7.81, 10.34], [2.85, 2.67, 10.28], [9.53, 3.7, 10.53], [6.85, 1.13, 10.55], [1.44, 9.4, 11.27], [0.56, 1.66, 11.69], [9.22, 9.99, 11.68], [4.08, 6.67, 13.3], [10.53, 8.2, 13.38], [2.31, 0.28, 13.38], [1.29, 4.11, 13.5], [6.74, 9.36, 13.5], [5.09, 2.95, 13.62], [7.76, 5.53, 13.62], [9.14, 1.42, 13.7], [6.01, 6.9, 15.33], [3.78, 4.75, 15.33], [6.51, 4.15, 15.73], [4.47, 8.95, 16.48], [1.78, 6.36, 16.48], [8.25, 7.95, 16.65], [2.65, 2.55, 16.65], [6.42, 1.55, 16.83], [9.11, 4.14, 16.83], [4.38, 6.36, 17.57], [4.88, 3.61, 17.98], [7.11, 5.76, 17.98], [1.75, 9.08, 19.6], [5.81, 7.55, 19.68], [3.13, 4.98, 19.68], [9.6, 6.4, 19.8], [4.15, 1.14, 19.8], [0.36, 2.3, 19.92], [8.58, 10.23, 19.92], [6.82, 3.83, 20.0], [10.33, 8.86, 21.63], [1.66, 0.51, 21.63], [9.45, 1.1, 22.03], [1.36, 6.81, 22.77], [4.04, 9.39, 22.77], [8.09, 7.8, 22.95], [2.8, 2.7, 22.95], [9.53, 3.7, 23.13], [6.85, 1.11, 23.13], [1.44, 9.4, 23.87], [0.57, 1.64, 24.27], [9.23, 10.0, 24.27], [4.08, 6.67, 25.9], [10.53, 8.2, 25.98], [2.31, 0.28, 25.98], [1.29, 4.11, 26.1], [6.74, 9.36, 26.1], [5.09, 2.95, 26.22], [7.76, 5.53, 26.22], [9.14, 1.42, 26.3], [6.02, 6.92, 27.9], [3.77, 4.75, 27.92], [6.5, 4.14, 28.33], [4.48, 8.96, 29.11], [1.78, 6.4, 29.1], [8.32, 7.94, 29.31], [2.61, 2.54, 29.29], [6.42, 1.52, 29.43], [9.15, 4.17, 29.46], [4.44, 6.32, 30.11], [4.88, 3.6, 30.53], [7.05, 5.73, 30.45], [6.06, 7.65, 32.35], [3.07, 4.99, 32.32], [4.03, 1.18, 32.54], [7.03, 3.73, 32.46], [0.16, 0.78, 46.59], [9.7, 2.89, 46.76], [2.3, 1.83, 44.42], [0.16, 0.78, 44.46], [0.16, 0.78, 42.16], [1.52, 9.19, 42.16], [2.3, 1.83, 39.89], [0.16, 0.78, 39.89], [0.17, 0.79, 37.62], [2.31, 1.83, 37.55], [2.31, 1.82, 35.37], [0.17, 0.78, 35.28], [7.56, 1.83, 46.59], [6.59, 3.94, 46.76], [9.7, 2.88, 44.42], [7.56, 1.83, 44.46], [7.56, 1.83, 42.16], [8.91, 10.24, 42.16], [9.7, 2.88, 39.89], [7.56, 1.83, 39.89], [7.54, 1.83, 37.63], [9.7, 2.88, 37.58], [9.7, 2.88, 35.45], [7.56, 1.81, 35.34], [4.44, 2.88, 46.59], [3.47, 4.99, 46.76], [6.58, 3.93, 44.42], [4.44, 2.88, 44.46], [4.44, 2.88, 42.16], [5.42, 0.78, 42.16], [6.58, 3.93, 39.89], [4.44, 2.88, 39.89], [4.44, 2.88, 37.63], [6.58, 3.93, 37.6], [6.58, 3.95, 35.43], [4.47, 2.93, 35.41], [9.89, 8.14, 46.59], [8.92, 10.24, 46.76], [1.52, 9.19, 44.42], [9.89, 8.14, 44.46], [9.89, 8.14, 42.16], [0.35, 6.03, 42.16], [1.52, 9.19, 39.89], [9.89, 8.14, 39.89], [9.88, 8.13, 37.62], [1.52, 9.18, 37.59], [1.51, 9.17, 35.46], [9.88, 8.13, 35.28], [6.77, 9.19, 46.59], [5.42, 0.79, 46.76], [8.91, 10.24, 44.42], [6.77, 9.19, 44.46], [6.77, 9.19, 42.16], [7.75, 7.08, 42.16], [8.91, 10.24, 39.89], [6.77, 9.19, 39.89], [6.76, 9.19, 37.62], [8.91, 10.24, 37.59], [8.91, 10.24, 35.46], [6.79, 9.22, 35.35], [3.66, 10.24, 46.59], [2.31, 1.84, 46.76], [5.42, 0.78, 44.42], [3.66, 10.24, 44.46], [3.66, 10.24, 42.16], [4.63, 8.14, 42.16], [5.42, 0.78, 39.89], [3.66, 10.24, 39.89], [3.67, 10.24, 37.62], [5.41, 0.79, 37.56], [5.43, 0.8, 35.36], [3.62, 10.17, 35.39], [8.72, 4.98, 46.59], [7.75, 7.09, 46.76], [0.35, 6.03, 44.42], [8.72, 4.99, 44.46], [8.72, 4.98, 42.16], [9.7, 2.88, 42.16], [0.35, 6.03, 39.89], [8.72, 4.98, 39.89], [8.72, 4.99, 37.62], [0.35, 6.03, 37.59], [0.35, 6.03, 35.45], [8.74, 5.0, 35.33], [5.61, 6.04, 46.59], [4.64, 8.14, 46.76], [7.75, 7.09, 44.42], [5.61, 6.04, 44.46], [5.61, 6.03, 42.16], [6.58, 3.93, 42.16], [7.75, 7.08, 39.89], [5.61, 6.03, 39.89], [5.61, 6.03, 37.64], [7.74, 7.08, 37.58], [7.74, 7.09, 35.42], [5.6, 6.01, 35.39], [2.49, 7.09, 46.59], [1.52, 9.19, 46.76], [4.63, 8.14, 44.42], [2.49, 7.09, 44.46], [2.49, 7.08, 42.16], [3.47, 4.98, 42.16], [4.63, 8.14, 39.89], [2.49, 7.08, 39.89], [2.5, 7.08, 37.63], [4.63, 8.13, 37.57], [4.62, 8.11, 35.41], [2.5, 7.1, 35.32], [1.33, 3.93, 46.59], [0.36, 6.04, 46.76], [3.47, 4.98, 44.42], [1.33, 3.93, 44.46], [1.33, 3.93, 42.16], [2.3, 1.83, 42.16], [3.47, 4.98, 39.89], [1.33, 3.93, 39.89], [1.34, 3.92, 37.62], [3.47, 4.98, 37.58], [3.48, 4.99, 35.4], [1.32, 3.91, 35.32]], "relaxed_positions_A": [[1.86, 9.15, 7.0], [9.62, 6.6, 7.19], [0.45, 2.34, 7.32], [8.55, 10.26, 7.32], [10.33, 8.82, 8.99], [1.57, 0.48, 9.09], [9.44, 1.11, 9.43], [1.39, 6.82, 10.18], [4.07, 9.45, 10.09], [8.09, 7.81, 10.34], [2.85, 2.67, 10.28], [9.53, 3.7, 10.53], [6.85, 1.13, 10.55], [1.44, 9.4, 11.27], [0.56, 1.66, 11.69], [9.22, 9.99, 11.68], [4.08, 6.67, 13.3], [10.53, 8.2, 13.38], [2.31, 0.28, 13.38], [1.29, 4.11, 13.5], [6.74, 9.36, 13.5], [5.09, 2.95, 13.62], [7.76, 5.53, 13.62], [9.14, 1.42, 13.7], [6.01, 6.9, 15.33], [3.78, 4.75, 15.33], [6.51, 4.15, 15.73], [4.47, 8.95, 16.48], [1.78, 6.36, 16.48], [8.25, 7.95, 16.65], [2.65, 2.55, 16.65], [6.42, 1.55, 16.83], [9.11, 4.14, 16.83], [4.38, 6.36, 17.57], [4.88, 3.61, 17.98], [7.11, 5.76, 17.98], [1.75, 9.08, 19.6], [5.81, 7.55, 19.68], [3.13, 4.98, 19.68], [9.6, 6.4, 19.8], [4.15, 1.14, 19.8], [0.36, 2.3, 19.92], [8.58, 10.23, 19.92], [6.82, 3.83, 20.0], [10.33, 8.86, 21.63], [1.66, 0.51, 21.63], [9.45, 1.1, 22.03], [1.36, 6.81, 22.77], [4.04, 9.39, 22.77], [8.09, 7.8, 22.95], [2.8, 2.7, 22.95], [9.53, 3.7, 23.13], [6.85, 1.11, 23.13], [1.44, 9.4, 23.87], [0.57, 1.64, 24.27], [9.23, 10.0, 24.27], [4.08, 6.67, 25.9], [10.53, 8.2, 25.98], [2.31, 0.28, 25.98], [1.29, 4.11, 26.1], [6.74, 9.36, 26.1], [5.09, 2.95, 26.22], [7.76, 5.53, 26.22], [9.14, 1.42, 26.3], [6.03, 6.93, 27.9], [3.72, 4.73, 27.89], [6.48, 4.15, 28.32], [4.55, 8.97, 29.28], [1.72, 6.38, 29.07], [8.35, 7.93, 29.27], [2.62, 2.54, 29.33], [6.43, 1.54, 29.43], [9.11, 4.18, 29.45], [4.46, 6.2, 29.93], [4.89, 3.6, 30.57], [7.06, 5.78, 30.5], [6.65, 7.71, 32.58], [3.18, 5.14, 32.38], [4.03, 1.24, 32.58], [7.04, 3.73, 32.49], [0.17, 0.81, 46.61], [9.71, 2.92, 46.79], [2.31, 1.86, 44.45], [0.17, 0.82, 44.48], [0.17, 0.81, 42.19], [1.52, 9.22, 42.19], [2.31, 1.86, 39.91], [0.17, 0.81, 39.91], [0.18, 0.82, 37.66], [2.31, 1.87, 37.57], [2.33, 1.86, 35.41], [0.17, 0.81, 35.37], [7.56, 1.87, 46.61], [6.59, 3.97, 46.79], [9.7, 2.92, 44.45], [7.56, 1.87, 44.48], [7.56, 1.86, 42.19], [8.92, 10.27, 42.19], [9.7, 2.91, 39.91], [7.56, 1.86, 39.91], [7.54, 1.86, 37.67], [9.7, 2.92, 37.6], [9.71, 2.92, 35.48], [7.57, 1.85, 35.4], [4.45, 2.92, 46.61], [3.47, 5.02, 46.79], [6.59, 3.97, 44.45], [4.45, 2.92, 44.48], [4.45, 2.91, 42.19], [5.42, 0.81, 42.19], [6.59, 3.97, 39.91], [4.45, 2.91, 39.91], [4.44, 2.93, 37.67], [6.58, 3.96, 37.62], [6.57, 3.97, 35.46], [4.47, 2.96, 35.47], [9.89, 8.17, 46.61], [8.92, 10.27, 46.79], [1.52, 9.22, 44.45], [9.89, 8.17, 44.48], [9.89, 8.17, 42.19], [0.36, 6.07, 42.19], [1.52, 9.22, 39.91], [9.89, 8.17, 39.91], [9.88, 8.16, 37.67], [1.53, 9.22, 37.6], [1.53, 9.22, 35.49], [9.9, 8.17, 35.37], [6.78, 9.22, 46.61], [5.42, 0.82, 46.79], [8.92, 10.27, 44.45], [6.78, 9.22, 44.48], [6.78, 9.22, 42.19], [7.75, 7.12, 42.19], [8.92, 10.27, 39.91], [6.78, 9.22, 39.91], [6.77, 9.22, 37.67], [8.91, 10.27, 37.6], [8.9, 10.26, 35.48], [6.78, 9.27, 35.44], [3.66, 10.27, 46.61], [2.31, 1.87, 46.79], [5.42, 0.81, 44.45], [3.66, 10.27, 44.48], [3.66, 10.27, 42.19], [4.64, 8.17, 42.19], [5.42, 0.81, 39.91], [3.66, 10.27, 39.91], [3.68, 10.28, 37.67], [5.42, 0.82, 37.58], [5.41, 0.83, 35.4], [3.63, 10.21, 35.44], [8.73, 5.02, 46.61], [7.76, 7.12, 46.79], [0.36, 6.07, 44.45], [8.73, 5.02, 44.48], [8.73, 5.02, 42.19], [9.7, 2.91, 42.19], [0.36, 6.07, 39.91], [8.73, 5.02, 39.91], [8.72, 5.02, 37.66], [0.36, 6.06, 37.6], [0.35, 6.06, 35.48], [8.75, 5.03, 35.39], [5.61, 6.07, 46.61], [4.64, 8.17, 46.79], [7.75, 7.12, 44.45], [5.61, 6.07, 44.48], [5.61, 6.07, 42.19], [6.59, 3.97, 42.19], [7.75, 7.12, 39.91], [5.61, 6.07, 39.91], [5.61, 6.05, 37.67], [7.75, 7.11, 37.59], [7.76, 7.12, 35.42], [5.59, 6.04, 35.45], [2.5, 7.12, 46.61], [1.52, 9.22, 46.79], [4.64, 8.17, 44.45], [2.5, 7.12, 44.48], [2.5, 7.12, 42.19], [3.47, 5.02, 42.19], [4.64, 8.17, 39.91], [2.5, 7.12, 39.91], [2.51, 7.11, 37.67], [4.64, 8.17, 37.59], [4.65, 8.15, 35.45], [2.5, 7.13, 35.4], [1.33, 3.97, 46.61], [0.36, 6.07, 46.79], [3.47, 5.02, 44.45], [1.33, 3.97, 44.48], [1.33, 3.97, 42.19], [2.31, 1.86, 42.19], [3.47, 5.02, 39.91], [1.33, 3.97, 39.91], [1.35, 3.96, 37.66], [3.48, 5.02, 37.6], [3.49, 5.02, 35.42], [1.31, 3.95, 35.39]], "largest_force_eV_per_A": 0.061}, "notes_on_the_results": {"warnings": ["Ta₃I₇'s bare levels, and so the dipole, are those of its partly filled plane, and may be far from a real surface's. So may the line-up, where the crystals hardly bond.", "The crystals have begun to react or mix, and the values include that. These atoms have lost at least half of their shortest bonds to their own crystal, and are bonded to the other: 1 I of Ta₃I₇ (from Ta to Zr)."]}, "run_times": ["structure search with the learned potential PET-MAD and D3 (200 atoms): 372 s on 16 vCPUs (AMD EPYC).", "r²SCAN+rVV10 potentials and edges of a bulk crystal in our DFT code (40 atoms): 30 s on 16 vCPUs (Intel Xeon).", "HSE06 band edges of a bulk crystal in our DFT code (40 atoms): 36 s on 60 vCPUs (AMD EPYC).", "r²SCAN+rVV10 relaxation of a slab in our DFT code, 3 runs (80 to 200 atoms): 86 to 828 s each on 16 vCPUs (AMD EPYC).", "r²SCAN+rVV10 single point of a slab in our DFT code (200 atoms): 501 s on 60 vCPUs (Intel Xeon).", "r²SCAN+rVV10 single point of a slab in our DFT code, 2 runs (80 to 120 atoms): 165 to 293 s each on 16 vCPUs (Intel Xeon)."]}